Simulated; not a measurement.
{"material": "Fm-3m Au(110) on F-43m BAs(110)", "family": "metals on semiconductors and insulators", "design": {"substrate": "BAs", "film": "Au", "fit": 1}, "method": "One abrupt interface between two stoichiometric slabs in vacuum, at 0 K, with the film strained to the substrate. Each crystal was relaxed beforehand in r²SCAN+rVV10 in VASP. The learned potential PET-MAD ranked its faces and endings, and with D3 chose the arrangement, and but for a ferromagnet set the film's thinning and inner displacements and each slab's far face, which DFT holds as they are. r²SCAN+rVV10 in our DFT code (PAW, 480 eV, dipole correction) relaxed up to 6 Å on each side of the interface, and the same atoms of each slab alone, for up to three pairs of endings. The values are those of the pair with the highest work of separation less what its two cuts cost in the potential. Band edges are those of the unstrained bulk crystals in HSE06, plus any spin–orbit shift from r²SCAN in VASP, lined up by the atoms' potentials in each slab's middle, and followed to the interface along any field there.", "check_against_measurements": {"summary": "The barriers were compared with published measurements on 249 pairs, whatever face was measured and with a pair's two barriers related by its measured gap, and were 0.45 eV off for electrons and 0.53 for holes (root mean square), with the largest misses on wide gaps. Their differences between two substrates under one metal beat predicting none, though for electrons only narrowly without the gaps of over 5 eV, but those between two metals on one substrate didn't: they were 0.44 eV off against 0.38, though 70% of those measured at 0.2 eV or more had the right sign. The works were compared with those of 62 pairs, mostly from liquid drops on ceramics or glass and then raised by 28% (the median by which the solid metals' calculated surface energies exceed their liquids' measured surface tensions), and were 0.76 J/m² too high on average, most of all on nitrides, SiC and diamond, and their differences were worse than predicting none (1.04 against 0.54 J/m²). The dipole is unchecked. Where two metals' barriers were calculated to differ by 0.65 eV or more, the measured difference was typically a third of that, so a ranking of metals is the calculation's, and may not hold in real contacts. The 25 electron barriers that were calculated at 0.6 eV or less, with 1.5 eV or more for holes, were 0.5 eV too low on average. About a fifth of the library was added after this comparison: most of its magnets, ordered alloys and semimetals, every crystal of over 24 atoms, and those with Pr, Nd or a noble gas. Eleven electron barriers with those metals, seven of them Cr's, were then 0.77 eV off, or 0.43 without Cr on BN, which was 2.2 eV too low. Three more were stopped unfinished.", "properties": {"electron barrier": {"bar": "missed, with an error in a change of substrate of 0.63 eV, against a bar of 0.40 and 1.31 for predicting no change", "least_change_taken_as_resolved": "0.65 eV"}, "hole barrier": {"bar": "missed, with an error in a change of substrate of 0.80 eV, against a bar of 0.40 and 1.71 for predicting no change", "least_change_taken_as_resolved": "0.8 eV"}}, "failed": {"a barrier's change between two metals on one substrate": "an error of 0.44 eV, against a bar of 0.40 and 0.38 for predicting no change", "work of separation": "an error in a change of 1.04 J/m², against a bar of 0.45 and 0.54 for predicting no change"}}, "known_limit": "Against measurements of liquid metals on crystals with a gap, this method's works of separation did worse than predicting no change. They are those of ideal, clean faces, and can be many times the measured ones, above all on diamond, SiC and nitrides. Our DFT code often warns that a k-mesh, which is shifted off Γ, lacks the crystal's symmetry. For 107 bulk crystals with that warning, the HSE06 gaps were within 0.1 eV of VASP's. Its effect on the slabs is untested.", "warnings": ["Nothing tests whether the two crystals would react, or whether this interface could be grown. Other faces, endings or oxygen contents can give very different values."], "substrate": {"formula": "BAs", "space_group": "F-43m", "lattice_lengths_A": [4.78, 4.78, 4.78], "face": "(110)", "cells_in_the_ending": 1, "outer_planes_before_relaxing": "BAs, BAs at 1.7 Å", "hse06_gap_eV": 1.75, "spin_orbit_coupling_included": true, "bare_ionisation_energy_eV": 5.45, "bare_electron_affinity_eV": 3.69}, "film": {"formula": "Au", "space_group": "Fm-3m", "lattice_lengths_A": [4.112, 4.112, 4.112], "face": "(110)", "cells_in_the_ending": 1, "outer_planes_before_relaxing": "Au, Au at 1.5 Å, Au at 2.9 Å", "bare_work_function_eV": 5.06}, "fit": "4 cells of Au(110) on 3 of BAs(110), with [1-10] along [1-1-2], in 48.5 Å² and 116 atoms; the film is strained by +0.7% and +0.7% in the plane and −0.9% along its normal", "values": {"electron_barrier_eV": 1.37, "hole_barrier_eV": 0.38, "work_of_separation_J_per_m2": 1.6, "shortest_distance_across_A": 2.17, "interface_dipole_eV": -0.01}, "standard_errors": {}, "definitions": {"electron_barrier_eV": "The substrate's conduction edge less the Fermi level.", "hole_barrier_eV": "The Fermi level less the substrate's valence edge.", "work_of_separation_J_per_m2": "The energy to part the interface into two relaxed slabs, with the film still strained.", "shortest_distance_across_A": "The shortest distance between an atom of the substrate and one of the film.", "interface_dipole_eV": "How far joining raises the film's levels against the substrate's, from where a common vacuum level puts them."}, "search": ["the learned potential PET-MAD, with D3's dispersion, relaxed 32 placings, and has a work of separation of 1.60 J/m² for this one", "BAs ends, before relaxing and in one cell of its face, in BAs, BAs at 1.7 Å"], "other_endings": [], "bonding": "shortest distance across 2.17 Å (Au–B, the film's atom first); contacts within 1.17 times their covalent radii and 0.7 Å of both atoms' shortest: Au–B 6.2 per nm² at 2.17–2.27 Å, Au–As 8.3 per nm² at 2.46–2.80 Å", "structure": {"cell_A": [[3.38, 4.78, 0.0], [-6.761, 4.78, 0.0], [0.0, 0.0, 48.0]], "symbols": "B As B As B As B As B As B As B As B As B As B As B As B As B As B As B As B As B As B As B As B As B As B As B As B As B As B As B As B As B As B As B As B As B As B As B As B As B As B As B As B As B As B As Au Au Au Au Au Au Au Au Au Au Au Au Au Au Au Au Au Au Au Au Au Au Au Au Au Au Au Au Au Au Au Au", "substrate_atoms": 84, "positions_from_the_learned_potential_A": [[-1.69, 6.9, 7.47], [-3.38, 5.9, 6.94], [-3.38, 9.56, 8.77], [-5.07, 3.61, 8.78], [-1.69, 7.16, 10.49], [-3.38, 5.97, 10.47], [-3.38, 4.78, 12.16], [-1.69, 8.37, 12.16], [-1.69, 7.17, 13.85], [-3.38, 5.98, 13.85], [-3.38, 4.78, 15.54], [-5.07, 3.59, 15.54], [-1.69, 7.17, 17.23], [-3.38, 5.98, 17.23], [-3.38, 9.56, 18.92], [-5.07, 3.59, 18.92], [-1.69, 7.17, 20.61], [-3.38, 5.98, 20.61], [-3.38, 4.78, 22.3], [-5.07, 3.59, 22.3], [-1.69, 7.17, 23.99], [-3.38, 5.98, 23.99], [-3.38, 4.77, 25.68], [-1.7, 8.36, 25.68], [-1.72, 7.17, 27.36], [-3.36, 5.93, 27.42], [-3.36, 4.63, 29.03], [-1.78, 8.39, 29.04], [-5.07, 6.9, 7.47], [-0.0, 1.12, 6.94], [-0.0, 4.78, 8.77], [1.69, 3.61, 8.78], [-5.07, 7.16, 10.49], [0.0, 1.19, 10.47], [0.0, 0.0, 12.16], [1.69, 3.59, 12.16], [1.69, 2.39, 13.85], [0.0, 1.2, 13.85], [0.0, 0.0, 15.54], [1.69, 3.59, 15.54], [-5.07, 7.17, 17.23], [0.0, 1.2, 17.23], [-0.0, 4.78, 18.92], [1.69, 3.59, 18.92], [1.69, 2.39, 20.61], [0.0, 1.2, 20.61], [0.0, 0.0, 22.3], [1.69, 3.59, 22.3], [-5.07, 7.17, 23.99], [-0.0, 1.2, 23.99], [-3.37, 9.55, 25.66], [1.7, 3.58, 25.69], [-5.05, 7.1, 27.35], [-0.01, 1.22, 27.32], [-0.05, 0.08, 28.99], [1.73, 3.61, 28.97], [-1.69, 2.12, 7.47], [-0.0, 5.9, 6.94], [-3.38, 4.78, 8.77], [-1.69, 3.61, 8.78], [-1.69, 2.38, 10.49], [0.0, 5.97, 10.47], [0.0, 4.78, 12.16], [-1.69, 3.59, 12.16], [-1.69, 2.39, 13.85], [0.0, 5.98, 13.85], [0.0, 4.78, 15.54], [-1.69, 3.59, 15.54], [-1.69, 2.39, 17.23], [0.0, 5.98, 17.23], [-3.38, 4.78, 18.92], [-1.69, 3.59, 18.92], [-1.69, 2.39, 20.61], [0.0, 5.98, 20.61], [0.0, 4.78, 22.3], [-1.69, 3.59, 22.3], [-1.69, 2.39, 23.99], [-0.0, 5.98, 23.99], [-0.0, 4.78, 25.69], [-1.69, 3.59, 25.66], [-1.69, 2.39, 27.3], [-0.02, 6.02, 27.39], [0.01, 4.64, 28.88], [-1.64, 3.47, 29.05], [-4.76, 7.13, 41.06], [-0.53, 2.35, 39.83], [-4.76, 7.14, 38.24], [-0.53, 2.36, 36.85], [-4.78, 7.14, 35.38], [-0.52, 2.33, 33.84], [-4.77, 7.18, 32.45], [-0.58, 1.59, 30.57], [-1.38, 4.74, 41.06], [-3.91, 4.74, 39.83], [-1.38, 4.75, 38.24], [-3.91, 4.75, 36.85], [-1.37, 4.74, 35.44], [-3.93, 4.74, 33.96], [-1.46, 4.75, 32.64], [-3.79, 4.95, 31.13], [-6.45, 4.74, 41.06], [1.16, 4.74, 39.83], [-6.45, 4.75, 38.24], [1.16, 4.75, 36.85], [-6.46, 4.76, 35.38], [1.17, 4.72, 33.9], [-6.4, 4.72, 32.45], [0.69, 4.53, 31.09], [-3.07, 2.35, 41.06], [-2.22, 7.13, 39.83], [-3.07, 2.36, 38.24], [-2.22, 7.14, 36.85], [-3.05, 2.34, 35.36], [-2.23, 7.17, 33.96], [-2.93, 2.3, 32.4], [-2.04, 7.07, 31.12]], "relaxed_positions_A": [[-1.69, 6.9, 7.47], [-3.38, 5.9, 6.94], [-3.38, 9.56, 8.77], [-5.07, 3.61, 8.78], [-1.69, 7.16, 10.49], [-3.38, 5.97, 10.47], [-3.38, 4.78, 12.16], [-1.69, 8.37, 12.16], [-1.69, 7.17, 13.85], [-3.38, 5.98, 13.85], [-3.38, 4.78, 15.54], [-5.07, 3.59, 15.54], [-1.69, 7.17, 17.23], [-3.38, 5.98, 17.23], [-3.38, 9.56, 18.92], [-5.07, 3.59, 18.92], [-1.69, 7.17, 20.61], [-3.38, 5.98, 20.61], [-3.38, 4.78, 22.3], [-5.07, 3.59, 22.3], [-1.69, 7.17, 23.99], [-3.38, 5.98, 23.99], [-3.38, 4.77, 25.69], [-1.69, 8.36, 25.68], [-1.72, 7.16, 27.36], [-3.36, 5.93, 27.42], [-3.35, 4.62, 29.03], [-1.77, 8.41, 29.05], [-5.07, 6.9, 7.47], [-0.0, 1.12, 6.94], [-0.0, 4.78, 8.77], [1.69, 3.61, 8.78], [-5.07, 7.16, 10.49], [0.0, 1.19, 10.47], [0.0, 0.0, 12.16], [1.69, 3.59, 12.16], [1.69, 2.39, 13.85], [0.0, 1.2, 13.85], [0.0, 0.0, 15.54], [1.69, 3.59, 15.54], [-5.07, 7.17, 17.23], [0.0, 1.2, 17.23], [0.0, 4.78, 18.92], [1.69, 3.59, 18.92], [1.69, 2.39, 20.61], [0.0, 1.2, 20.61], [0.0, 0.0, 22.3], [1.69, 3.59, 22.3], [-5.07, 7.17, 23.99], [0.0, 1.2, 23.99], [-3.37, 9.55, 25.66], [1.7, 3.59, 25.7], [-5.05, 7.11, 27.36], [-0.01, 1.21, 27.32], [-0.04, 0.1, 29.03], [1.73, 3.61, 29.0], [-1.69, 2.12, 7.47], [-0.0, 5.9, 6.94], [-3.38, 4.78, 8.77], [-1.69, 3.61, 8.78], [-1.69, 2.38, 10.49], [0.0, 5.97, 10.47], [0.0, 4.78, 12.16], [-1.69, 3.59, 12.16], [-1.69, 2.39, 13.85], [0.0, 5.98, 13.85], [0.0, 4.78, 15.54], [-1.69, 3.59, 15.54], [-1.69, 2.39, 17.23], [0.0, 5.98, 17.23], [-3.38, 4.78, 18.92], [-1.69, 3.59, 18.92], [-1.69, 2.39, 20.61], [0.0, 5.98, 20.61], [0.0, 4.78, 22.3], [-1.69, 3.59, 22.3], [-1.69, 2.39, 23.99], [0.0, 5.98, 23.99], [-0.0, 4.78, 25.7], [-1.69, 3.59, 25.67], [-1.69, 2.37, 27.3], [-0.01, 6.01, 27.4], [0.01, 4.65, 28.9], [-1.63, 3.47, 29.04], [-4.76, 7.13, 41.01], [-0.54, 2.35, 39.77], [-4.76, 7.14, 38.19], [-0.54, 2.36, 36.8], [-4.78, 7.15, 35.33], [-0.52, 2.35, 33.82], [-4.82, 7.23, 32.42], [-0.5, 1.66, 30.58], [-1.38, 4.74, 41.01], [-3.92, 4.74, 39.77], [-1.38, 4.75, 38.19], [-3.92, 4.75, 36.8], [-1.38, 4.74, 35.39], [-3.95, 4.74, 33.94], [-1.49, 4.77, 32.6], [-3.86, 5.03, 31.1], [-6.45, 4.74, 41.01], [1.15, 4.74, 39.77], [-6.45, 4.75, 38.19], [1.15, 4.75, 36.8], [-6.47, 4.76, 35.34], [1.16, 4.75, 33.89], [-6.41, 4.69, 32.43], [0.7, 4.65, 31.07], [-3.07, 2.35, 41.01], [-2.23, 7.13, 39.77], [-3.07, 2.36, 38.19], [-2.23, 7.14, 36.8], [-3.05, 2.34, 35.31], [-2.24, 7.17, 33.93], [-2.9, 2.36, 32.35], [-1.99, 7.05, 31.09]], "largest_force_eV_per_A": 0.035}, "run_times": ["structure search with the learned potential PET-MAD and D3 (116 atoms): 221 s on 16 vCPUs (AMD EPYC).", "r²SCAN+rVV10 potentials and edges of a bulk crystal in our DFT code (2 atoms): 4 s on 16 vCPUs (AMD EPYC).", "HSE06 band edges of a bulk crystal in our DFT code (2 atoms): 8 s on 16 vCPUs (Intel Xeon).", "r²SCAN+rVV10 relaxation of a slab in our DFT code, 3 runs (32 to 116 atoms): 34 to 271 s each on 16 vCPUs (AMD EPYC, Intel Xeon).", "r²SCAN+rVV10 single point of a slab in our DFT code, 3 runs (32 to 116 atoms): 37 to 255 s each on 16 vCPUs (AMD EPYC)."]}